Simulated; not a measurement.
{"reaction": "Pt(CH3)2(cod) + H2 → PtH2(CH3)2(cod)", "what": "Oxidative addition in the gas: the metal inserts into the H–H bond of H2.", "abbreviations": {"cod": "1,5-cyclooctadiene, C8H12"}, "about": "One reaction of two uncharged molecules in the gas. The first is a precursor for atomic layer or chemical vapour deposition, a fragment of one or the product of its earlier exchanges, and the other a co-reactant, etchant, by-product or radical that it may meet. Such reactions run where doses overlap, and are only analogues of those on a surface. The reaction was listed by rule, so the same pair may react faster in another way, and its molecules may never have been made. Each is taken as a monomer, though some, such as BH3 and many of Al's, dimerise. Formulas show which atoms are joined, and no multiple bonds.", "method": {"program": "PySCF 2.15.1, in Gaussian basis sets with density fitting. Elements beyond Kr have scalar-relativistic core potentials, and lighter ones no relativity.", "search": "The learned potential OrbMol-v2 searched each molecule's shapes, conformers and spins. It sought the path from random guesses with the bonds half made, and by drawing the free molecules together, and followed each saddle down on both sides. Isomers of one complex are taken to interconvert freely.", "structures": "The lowest few forms of each molecule and the lowest path's saddles were relaxed in ωB97X-D3(BJ), in def2-TZVP with def2-SVP on C and H. So were that path's intermediates, and the reactants' complex and the deepest one where the potential binds them by over 34 kJ/mol, in one whole spin. That functional also gave the harmonic vibrations (by finite differences), the dipoles, the Mayer bond orders and the Hirshfeld charges, whose free atoms are spherical, spin-restricted Hartree–Fock ones.", "energies": "Single points on those structures in def2-TZVPD, with no counterpoise correction. ωB97M-V is the main method, and each molecule has the spin that is lowest in it. Open shells are unrestricted, and so is a singlet saddle, pair's complex or molecule with a partly filled d shell, where ωB97X-D3(BJ) finds that lower. Those states were tested for stability only in that functional, from which the others start. The d⁰ molecules of Cr, Ru and Os were tested too, unless a doubt says otherwise, but are taken as open shells only where all four functionals prefer that by 8 kJ/mol or more, since exact exchange favours it. Other singlet molecules are restricted and untested. r²SCAN has no exact exchange, and usually puts barriers too low. Spin–orbit coupling is left out, but for the levels of free O, OH and halogen atoms, which are from separate first-order PBE0 runs in our DFT code.", "thermal_terms": "Ideal gases at 1 bar, of rigid rotors with unscaled harmonic vibrations, each in one conformer. The entropy of modes under about 100 cm⁻¹ is damped by Grimme's formula. All the methods share these terms.", "rates": "Transition-state theory from the free reactants over each saddle, with Eckart's tunnelling. That is in series with their meeting, as hard spheres 5 Å across, and with the products' parting, by detailed balance with such a meeting (or for a single product, with its falling apart at kT/h). They're forward rates, in the limit of high pressure, with any complex in a steady state. An error of 10 kJ/mol changes one eightfold at 300 °C. The shared entropies' error can be tenfold too, and isn't in the spread."}, "known_errors": ["Against measurements on small molecules, ωB97M-V missed three of our five marks. Its reaction enthalpies are off by 7 kJ/mol on average (8%) in 27 cases with no transition metal, which passed, and by 20 (24%) in 14 with one, which missed. Its 16 rates of abstraction are off threefold on average, which passed. Its 12 other rates are off twentyfold, and their changes between like cases by 106%, which missed. The worst are its only two of transition metals: Ti(NMe2)4 with NH3 is ten million times too slow, for no known reason, and Fe(CO)4 with H2, which changes spin, 20,000 times too fast. Its 20 activation energies are off by 7 kJ/mol (42%), which missed. In that order CCSD(T), which lacks that Ti case, is off by 6%, 16%, elevenfold, eightfold and 21%. Four more cases have no calculated rate. Nearly all the rates are of silanes and germanes, and none is of Mo, W, Ru, Rh or Ir, nor of an exchange between centres, a silylation, an addition to an oxo or a transfer of O.", "In 47 random cases with a rate, most of them small, a separate search from other random starts gave one over ten times higher in 1 (2%), by 300,000 times, and over ten times lower in 2.", "DFT refines only the potential's lowest saddle for a stage, unless that fails. "], "molecules": {"Pt(CH3)2(cod)": {"spin": "singlet", "charges_e": ["Pt +0.36"], "dipole_D": 3.82, "symmetry_number": 2}, "H2": {"spin": "singlet", "reacting_bonds": ["H–H 0.76 Å, order 1.00"], "dipole_D": 0.0, "symmetry_number": 2}, "PtH2(CH3)2(cod)": {"spin": "singlet", "reacting_bonds": ["Pt–H 1.63 Å, order 0.74"], "charges_e": ["Pt +0.43"], "dipole_D": 3.59, "symmetry_number": 2}}, "the_parted_bond_in_the_product": "H–H 3.24 Å, order 0.12", "reaction_enthalpy_at_298_K_kJ_mol": {"ωB97M-V": 60.5, "PW6B95-D3(BJ)": 73.9, "PBE0-D3(BJ)": 58.6, "r²SCAN-D4": 56.3, "range": "17.6 kJ/mol, 28% of their mean size", "signs": "agree"}, "of_which_zero_point_kJ_mol": 24.1, "reaction_entropy_at_298_K_J_mol_K": -128.2, "ωB97M-V_reaction_free_energy_at_1_bar_kJ_mol": {"100 °C": 108.4, "200 °C": 121.8, "300 °C": 135.5, "400 °C": 149.2}, "paths": [{"whole_spin": "singlet", "tries": 144, "path": "The lowest found. A lower one may exist.", "stages": [{"saddle_between": "the reactants' complex and the product, by descents on the potential, whose saddle is like this one", "imaginary_mode_cm-1": "711i", "enthalpy_over_the_free_reactants_at_298_K_kJ_mol": {"ωB97M-V": 101.8, "PW6B95-D3(BJ)": 114.4, "PBE0-D3(BJ)": 96.6, "r²SCAN-D4": 96.4, "range": "18.0 kJ/mol, 18% of their mean size", "signs": "agree"}, "of_which_zero_point_kJ_mol": 15.0, "entropy_at_298_K_J_mol_K": -127.7, "parting": ["H–H 1.10 Å, order 0.43"], "forming": ["Pt–H 1.65 Å, order 0.54", "Pt–H 1.67 Å, order 0.48"], "charge_on_the_first_reactants_atoms_e": 0.02, "structure_Å": "Pt 0.00 0.00 0.00; C 1.26 1.22 -1.10; H 2.27 0.79 -1.14; H 1.30 2.22 -0.64; H 0.89 1.33 -2.13; C -1.37 1.64 -0.33; H -1.25 2.05 -1.35; H -2.44 1.38 -0.22; H -1.15 2.46 0.37; C 0.80 0.74 1.84; H 1.22 1.74 1.66; C 1.60 -0.36 1.41; H 2.56 -0.12 0.95; C 1.55 -1.75 2.03; H 2.11 -1.77 2.98; H 2.09 -2.43 1.35; C 0.12 -2.27 2.24; H -0.24 -2.01 3.24; H 0.13 -3.37 2.20; C -0.88 -1.77 1.21; H -1.20 -2.48 0.45; C -1.69 -0.66 1.40; H -2.60 -0.59 0.80; C -1.61 0.28 2.59; H -2.16 -0.17 3.44; H -2.16 1.19 2.32; C -0.18 0.66 3.01; H 0.21 -0.04 3.76; H -0.21 1.64 3.51; H -0.49 -0.69 -1.41; H 0.41 -1.21 -1.06"}]}], "rates": {"°C": [100, 200, 300, 400], "log10_rate_constant_cm3_per_molecule_and_s": {"ωB97M-V": [-27.2, -24.1, -22.0, -20.5], "PW6B95-D3(BJ)": [-28.9, -25.4, -23.2, -21.5], "PBE0-D3(BJ)": [-26.4, -23.5, -21.5, -20.1], "r²SCAN-D4": [-26.4, -23.5, -21.5, -20.1], "range": [2.5, 1.9, 1.7, 1.4]}, "ωB97M-V_log10_chance_per_collision": [-18.4, -15.3, -13.3, -11.9], "ωB97M-V_limited_at_300_°C_by": "a saddle", "ωB97M-V_tunnelling_factor_at_the_highest_saddle": [1.4, 1.2, 1.2, 1.1]}, "doubts": ["A single product has to lose its energy in collisions, so at a reactor's low pressure the rate can be far lower, or the product may fall apart in another way.", "Some of these results are doubtful; see the notes after them."], "notes_on_the_results": {"doubts": ["The product's values are for its lowest isomer, whose new ligands are 167° apart. The path may end in a higher isomer that has them side by side, and no way between the two was sought."]}, "run_times": ["search over shapes, conformers and spins, with the learned potential OrbMol-v2, 2 runs (29 to 31 atoms): 119 to 180 s each on 16 vCPUs (AMD EPYC, Intel Xeon).", "ωB97X-D3(BJ) relaxations and vibrations, and single points in four functionals, in PySCF, 2 runs (29 to 31 atoms): 2,460 to 4,977 s each on 8 vCPUs (AMD EPYC).", "search over shapes, conformers and spins, with the learned potential OrbMol-v2 (2 atoms): 12 s on 4 vCPUs (Intel Xeon).", "ωB97X-D3(BJ) relaxations and vibrations, and single points in four functionals, in PySCF (2 atoms): 8 s on 4 vCPUs (AMD EPYC).", "search for a reaction's path, with the learned potential OrbMol-v2, 2 runs (31 atoms): 1,571 to 2,067 s each on 16 vCPUs (AMD EPYC).", "ωB97X-D3(BJ) saddle search and vibrations, and single points in four functionals, in PySCF (31 atoms): 2,963 s on 8 vCPUs (AMD EPYC)."]}